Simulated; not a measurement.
{"reaction": "Ru(PhEt) + NH3 → RuH(PhEt)(NH2)", "what": "Oxidative addition in the gas: the metal inserts into the N–H bond of NH3.", "abbreviations": {"PhEt": "ethylbenzene, C8H10"}, "about": "One reaction of two uncharged molecules in the gas. The first is a precursor for atomic layer or chemical vapour deposition, a fragment of one or the product of its earlier exchanges, and the other a co-reactant, etchant, by-product or radical that it may meet. Such reactions run where doses overlap, and are only analogues of those on a surface. The reaction was listed by rule, so the same pair may react faster in another way, and its molecules may never have been made. Each is taken as a monomer, though some, such as BH3 and many of Al's, dimerise. Formulas show which atoms are joined, and no multiple bonds.", "method": {"program": "PySCF 2.15.1, in Gaussian basis sets with density fitting. Elements beyond Kr have scalar-relativistic core potentials, and lighter ones no relativity.", "search": "The learned potential OrbMol-v2 searched each molecule's shapes, conformers and spins. It sought the path from random guesses with the bonds half made, and by drawing the free molecules together, and followed each saddle down on both sides. Isomers of one complex are taken to interconvert freely.", "structures": "The lowest few forms of each molecule and the lowest path's saddles were relaxed in ωB97X-D3(BJ), in def2-TZVP with def2-SVP on C and H. So were that path's intermediates, and the reactants' complex and the deepest one where the potential binds them by over 34 kJ/mol, in one whole spin. That functional also gave the harmonic vibrations (by finite differences), the dipoles, the Mayer bond orders and the Hirshfeld charges, whose free atoms are spherical, spin-restricted Hartree–Fock ones. A structure that is marked as repeated is ωB97X-V's instead, as are its vibrations.", "energies": "Single points on those structures in def2-TZVPD, with no counterpoise correction. ωB97M-V is the main method, and each molecule has the spin that is lowest in it. Open shells are unrestricted, and so is a singlet saddle, pair's complex or molecule with a partly filled d shell, where ωB97X-D3(BJ) finds that lower. Those states were tested for stability only in that functional, from which the others start. The d⁰ molecules of Cr, Ru and Os were tested too, unless a doubt says otherwise, but are taken as open shells only where all four functionals prefer that by 8 kJ/mol or more, since exact exchange favours it. Other singlet molecules are restricted and untested. r²SCAN has no exact exchange, and usually puts barriers too low. Spin–orbit coupling is left out, but for the levels of free O, OH and halogen atoms, which are from separate first-order PBE0 runs in our DFT code.", "thermal_terms": "Ideal gases at 1 bar, of rigid rotors with unscaled harmonic vibrations, each in one conformer. The entropy of modes under about 100 cm⁻¹ is damped by Grimme's formula. All the methods share these terms.", "rates": "Transition-state theory from the free reactants over each saddle, with Eckart's tunnelling. That is in series with their meeting, as hard spheres 5 Å across, and with the products' parting, by detailed balance with such a meeting (or for a single product, with its falling apart at kT/h). They're forward rates, in the limit of high pressure, with any complex in a steady state. An error of 10 kJ/mol changes one eightfold at 300 °C. The shared entropies' error can be tenfold too, and isn't in the spread."}, "known_errors": ["Against measurements on small molecules, ωB97M-V missed three of our five marks. Its reaction enthalpies are off by 7 kJ/mol on average (8%) in 27 cases with no transition metal, which passed, and by 20 (24%) in 14 with one, which missed. Its 16 rates of abstraction are off threefold on average, which passed. Its 12 other rates are off twentyfold, and their changes between like cases by 106%, which missed. The worst are its only two of transition metals: Ti(NMe2)4 with NH3 is ten million times too slow, for no known reason, and Fe(CO)4 with H2, which changes spin, 20,000 times too fast. Its 20 activation energies are off by 7 kJ/mol (42%), which missed. In that order CCSD(T), which lacks that Ti case, is off by 6%, 16%, elevenfold, eightfold and 21%. Four more cases have no calculated rate. Nearly all the rates are of silanes and germanes, and none is of Mo, W, Ru, Rh or Ir, nor of an exchange between centres, a silylation, an addition to an oxo or a transfer of O.", "In 47 random cases with a rate, most of them small, a separate search from other random starts gave one over ten times higher in 1 (2%), by 300,000 times, and over ten times lower in 2.", "DFT refines only the potential's lowest saddle for a stage, unless that fails. "], "molecules": {"Ru(PhEt)": {"repeated": "So it was repeated in ωB97X-V, which gave any structure and vibrations here. ", "spin": "triplet", "other_spins_over_it_kJ_mol": {"singlet, as one determinant that mixes spins (⟨S²⟩ is 1.01 in ωB97M-V), so the pure spin's gap can be twice this": {"ωB97M-V": 33.5, "PW6B95-D3(BJ)": 30.1, "PBE0-D3(BJ)": 32.8, "r²SCAN-D4": 36.8}}, "charges_e": ["Ru +0.20"], "dipole_D": 0.59, "symmetry_number": 1}, "NH3": {"spin": "singlet", "reacting_bonds": ["N–H 1.01 Å, order 1.00"], "charges_e": ["N -0.33"], "dipole_D": 1.7, "symmetry_number": 3}, "RuH(PhEt)(NH2)": {"spin": "singlet", "reacting_bonds": ["Ru–N 1.90 Å, order 1.04", "Ru–H 1.62 Å, order 0.89"], "charges_e": ["Ru +0.30"], "dipole_D": 2.9, "symmetry_number": 1}}, "the_parted_bond_in_the_product": "N–H 2.37 Å, order 0.06", "reaction_enthalpy_at_298_K_kJ_mol": {"ωB97M-V": -156.6, "PW6B95-D3(BJ)": -158.6, "PBE0-D3(BJ)": -162.5, "r²SCAN-D4": -197.9, "range": "41.3 kJ/mol, 24% of their mean size", "signs": "agree"}, "of_which_zero_point_kJ_mol": 6.6, "reaction_entropy_at_298_K_J_mol_K": -165.6, "ωB97M-V_reaction_free_energy_at_1_bar_kJ_mol": {"100 °C": -94.6, "200 °C": -77.7, "300 °C": -61.0, "400 °C": -44.4}, "paths": [{"whole_spin": "singlet", "tries": 208, "path": "The lowest found. A lower one may exist.", "stages": [{"saddle_between": "the reactants' complex and the product, by descents in DFT", "imaginary_mode_cm-1": "1200i", "enthalpy_over_the_free_reactants_at_298_K_kJ_mol": {"ωB97M-V": 28.1, "PW6B95-D3(BJ)": 20.2, "PBE0-D3(BJ)": 12.5, "r²SCAN-D4": -12.6, "range": "40.7 kJ/mol, 222% of their mean size", "signs": "differ"}, "of_which_zero_point_kJ_mol": 0.1, "entropy_at_298_K_J_mol_K": -164.3, "parting": ["N–H 1.36 Å, order 0.46"], "forming": ["Ru–N 2.03 Å, order 0.48", "Ru–H 1.66 Å, order 0.55"], "charge_on_the_first_reactants_atoms_e": 0.08, "structure_Å": "Ru 0.00 0.00 0.00; C 4.04 -2.84 -0.45; H 3.98 -3.23 -1.48; H 4.79 -3.43 0.10; H 4.40 -1.80 -0.50; C 2.69 -2.92 0.25; H 2.36 -3.97 0.33; H 2.78 -2.57 1.30; C 1.57 -2.13 -0.39; C 0.28 -2.03 0.30; H 0.19 -2.51 1.29; C -0.95 -1.79 -0.43; H -1.93 -2.08 -0.04; C -0.83 -1.08 -1.66; H -1.70 -0.77 -2.22; C 0.49 -0.67 -2.01; H 0.61 -0.01 -2.88; C 1.67 -1.42 -1.55; H 2.60 -1.35 -2.11; N 0.14 0.70 1.90; H -0.21 1.58 2.26; H -1.01 0.40 1.24; H 0.31 0.07 2.67"}]}, {"whole_spin": "triplet", "tries": 208, "path": "The lowest found. A lower one may exist.", "stages": [{"saddle_between": "the reactants' complex and the product, by descents in DFT", "imaginary_mode_cm-1": "1212i", "enthalpy_over_the_free_reactants_at_298_K_kJ_mol": {"ωB97M-V": 17.1, "PW6B95-D3(BJ)": 14.1, "PBE0-D3(BJ)": 3.4, "r²SCAN-D4": -28.1, "range": "45.2 kJ/mol, 288% of their mean size", "signs": "differ"}, "of_which_zero_point_kJ_mol": -5.7, "entropy_at_298_K_J_mol_K": -137.2, "parting": ["N–H 1.49 Å, order 0.42"], "forming": ["Ru–N 2.04 Å, order 0.59", "Ru–H 1.67 Å, order 0.57"], "charge_on_the_first_reactants_atoms_e": 0.08, "spin_on_them": 1.58, "structure_Å": "Ru 0.00 0.00 0.00; C -0.25 0.83 -4.59; H 0.78 1.20 -4.72; H -0.27 -0.23 -4.90; H -0.91 1.39 -5.27; C -0.71 0.98 -3.13; H -0.71 2.05 -2.84; H -1.75 0.63 -3.02; C 0.17 0.21 -2.18; C -0.09 -1.17 -1.90; H -0.97 -1.64 -2.35; C 0.74 -1.91 -1.03; H 0.51 -2.95 -0.81; C 1.84 -1.27 -0.41; H 2.46 -1.81 0.31; C 2.14 0.09 -0.70; H 2.99 0.58 -0.22; C 1.31 0.83 -1.59; H 1.53 1.88 -1.80; N -1.23 -0.19 1.62; H -1.94 -0.90 1.77; H -1.48 0.63 2.16; H -1.64 0.19 0.24"}], "lowest_complexes_found": [{"what": "the reactants' complex", "enthalpy_over_the_free_reactants_at_298_K_kJ_mol": {"ωB97M-V": -90.8, "PW6B95-D3(BJ)": -87.6, "PBE0-D3(BJ)": -94.0, "r²SCAN-D4": -107.0, "range": "19.4 kJ/mol, 20% of their mean size", "signs": "agree"}, "entropy_at_298_K_J_mol_K": -131.8, "parting": ["N–H 1.01 Å, order 0.98"], "forming": ["Ru–N 2.23 Å, order 0.32", "Ru–H 2.75 Å, order 0.00"], "charge_on_the_first_reactants_atoms_e": -0.18, "spin_on_them": 1.93}]}], "rates": {"whole_spin": "triplet", "°C": [100, 200, 300, 400], "log10_rate_constant_cm3_per_molecule_and_s": {"ωB97M-V": [-15.6, -15.1, -14.7, -14.4], "PW6B95-D3(BJ)": [-15.2, -14.8, -14.5, -14.2], "PBE0-D3(BJ)": [-13.9, -13.7, -13.5, -13.4], "r²SCAN-D4": [-9.8, -10.4, -10.8, -11.0], "range": [5.8, 4.7, 3.9, 3.4]}, "ωB97M-V_log10_chance_per_collision": [-6.4, -5.9, -5.6, -5.3], "ωB97M-V_limited_at_300_°C_by": "a saddle", "ωB97M-V_tunnelling_factor_at_the_highest_saddle": [2.4, 1.7, 1.5, 1.3]}, "doubts": ["A single product has to lose its energy in collisions, so at a reactor's low pressure the rate can be far lower, or the product may fall apart in another way.", "Some of these results are doubtful; see the notes after them."], "notes_on_the_results": {"doubts": ["The rate is the triplet path's, which the products in their lowest spins can reach only by a change of spin. That crossing wasn't calculated, and can make it far slower, unless they can first form in that spin at little cost."]}, "run_times": ["search over shapes, conformers and spins, with the learned potential OrbMol-v2, 3 runs (4 to 23 atoms): 12 to 223 s each on 4 vCPUs (AMD EPYC).", "ωB97X-D3(BJ) relaxations and vibrations, and single points in four functionals, in PySCF, 2 runs (19 to 23 atoms): 3,535 to 3,959 s each on 16 vCPUs (AMD EPYC, Intel Xeon).", "ωB97X-D3(BJ) relaxations and vibrations, and single points in four functionals, in PySCF (4 atoms): 16 s on 4 vCPUs (AMD EPYC).", "search for a reaction's path, with the learned potential OrbMol-v2, 4 runs (23 atoms): 535 to 983 s each on 16 vCPUs (AMD EPYC).", "ωB97X-D3(BJ) saddle search and vibrations, and single points in four functionals, in PySCF, 2 runs (23 atoms): 3,321 to 5,768 s each on 8 vCPUs (AMD EPYC, Intel Xeon).", "ωB97X-D3(BJ) relaxation of a complex, its vibrations, and single points in four functionals, in PySCF (23 atoms): 4,103 s on 8 vCPUs (AMD EPYC).", "ωB97X-V relaxations and vibrations, and single points in four functionals, in PySCF (19 atoms): 1,352 s on 32 vCPUs (AMD EPYC)."]}